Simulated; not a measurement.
{"formula": "LiRaCuF6", "space_group": "P312", "property": "Bader charges", "method": {"name": "r²SCAN, with Bader's analysis of the density", "program": "our DFT code", "known_error": "In our tests on over 100 crystals, our DFT code's and VASP's mean charges of an element differed by 0.01 e in the median, and by about 0.3 e at most, in perchlorates, where our DFT code's match a calculation with all the electrons."}, "notes": ["A Bader charge is not an oxidation state: in a salt it's usually smaller, and in an alloy it also counts how the atoms share the space.", "Our own script averages the atoms' charges, and gives any maximum of the density on a bond between two like atoms of a non-metal or metalloid to those atoms.", "The values leave out spin–orbit coupling.", "The remaining notes are on the crystal's structure and ground state.", "Nearly all the compounds of Ra from which the hull is built are copies of like elements' compounds, so a missing competing phase is likelier than usual.", "r²SCAN can choose the wrong magnetic order, or give one to a crystal that really has none."], "caution": "The crystal's structure or ground state is in some doubt; see the notes after the results.", "values": {"mean_charges_e": {"Li": 0.92, "Ra": 1.81, "Cu": 1.75, "F": -0.75}, "mean_basin_volumes_Å3": {"Li": 3.0, "Ra": 29.9, "Cu": 7.1, "F": 15.5}}, "structure": {"cell": {"a": 5.231, "c": 5.704}, "sites": [["Li", "1a", 0, 0, 0], ["Ra", "1d", "1/3", "2/3", 0.5], ["Cu", "1e", "2/3", "1/3", 0], ["F", "6l", 0.3526, 0.061, 0.1922]], "relaxed_in": "r²SCAN", "starting_structure": "a guess, made by putting other elements into another crystal's structure, with its cell estimated from like compounds, by learned potentials and a fit to DFT's volumes"}, "ground_state": {"method": "r²SCAN", "program": "our DFT code", "energy_above_hull_meV_per_atom": 1, "magnetic_order": "antiferromagnetic"}, "notes_on_the_results": {"notes": ["The remaining notes are on the crystal's structure and ground state.", "Without a U, the gap in r²SCAN of a compound with moments on an open d shell can be several times too narrow."]}, "run_times": {"this_property": ["Our DFT code, r²SCAN single point with Bader charges (18 atoms, 168 k-points, spin-polarised): 1.8 min on 16 vCPUs (Intel Xeon)."]}}